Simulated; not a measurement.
{"material": "Cmcm Zr₃AlN(021) on P2₁/m HfS₃(001)", "family": "metals on semiconductors and insulators", "design": {"substrate": "HfS3", "film": "Zr3AlN", "fit": 1}, "method": "One abrupt interface between two stoichiometric slabs in vacuum, at 0 K, with the film strained to the substrate. Indices are on the axes of each space group's standard setting. Each crystal was relaxed beforehand in r²SCAN+rVV10 in VASP. The learned potential PET-MAD ranked its faces and endings, and with D3 chose the arrangement, and but for magnetic metals and some other magnets set the film's thinning and inner displacements and each slab's far face, which DFT holds as they are. r²SCAN+rVV10 in our DFT code (PAW, 480 eV, dipole correction) relaxed up to 6 Å on each side of the interface, and the same atoms of each slab alone, for up to three pairs of endings. The values are those of the pair with the highest work of separation less the cost of its two cuts, which is the potential's less what the bare slabs gain in DFT. Band edges are those of the unstrained bulk crystals in HSE06, plus any spin–orbit shift from r²SCAN in VASP, lined up by the atoms' potentials in each slab's middle, and followed to the interface along any field there.", "check_against_measurements": {"summary": "The barriers were compared with published measurements on 249 pairs, whatever face was measured and with a pair's two barriers related by its measured gap, and were 0.45 eV off for electrons and 0.53 for holes (root mean square), with the largest misses on wide gaps. Their differences between two substrates under one metal beat predicting none, though for electrons only narrowly without the gaps of over 5 eV, but those between two metals on one substrate didn't: they were 0.44 eV off against 0.38, though 70% of those measured at 0.2 eV or more had the right sign. The works were compared with those of 62 pairs, mostly from liquid drops on ceramics or glass and then raised by 28% (the median by which the solid metals' calculated surface energies exceed their liquids' measured surface tensions), and were 0.76 J/m² too high on average, most of all on nitrides, SiC and diamond, and their differences were worse than predicting none (1.04 against 0.54 J/m²). The dipole is unchecked. Where two metals' barriers were calculated to differ by 0.65 eV or more, the measured difference was typically a third of that, so a ranking of metals is the calculation's, and may not hold in real contacts. The 25 electron barriers that were calculated at 0.6 eV or less, with 1.5 eV or more for holes, were 0.5 eV too low on average. About a fifth of the library was added after this comparison: most of its magnets, ordered alloys and semimetals, every crystal of over 24 atoms, and those with Pr, Nd or a noble gas. Eleven electron barriers with those metals, seven of them Cr's, were then 0.77 eV off, or 0.43 without Cr on BN, which was 2.2 eV too low. Three more were stopped unfinished.", "properties": {"electron barrier": {"bar": "missed, with an error in a change of substrate of 0.63 eV, against a bar of 0.40 and 1.31 for predicting no change", "least_change_taken_as_resolved": "0.65 eV"}, "hole barrier": {"bar": "missed, with an error in a change of substrate of 0.80 eV, against a bar of 0.40 and 1.71 for predicting no change", "least_change_taken_as_resolved": "0.8 eV"}}, "failed": {"a barrier's change between two metals on one substrate": "an error of 0.44 eV, against a bar of 0.40 and 0.38 for predicting no change", "work of separation": "an error in a change of 1.04 J/m², against a bar of 0.45 and 0.54 for predicting no change"}}, "known_limit": "Against measurements of liquid metals on crystals with a gap, this method's works of separation did worse than predicting no change. They are those of ideal, clean faces, and can be many times the measured ones, above all on diamond, SiC and nitrides.", "warnings": ["Nothing tests how far the two crystals would react in time, or whether this interface could be grown. Other faces, endings or oxygen contents can give very different values."], "caution": "Some of these results are doubtful; see the notes after them.", "substrate": {"formula": "HfS3", "space_group": "P2_1/m", "lattice_lengths_A": [5.096, 3.591, 8.996], "face": "(001)", "cells_in_the_ending": 1, "outer_planes_before_relaxing": "S₂, Hf at 1.6 Å, S at 2.5 Å", "on_the_relaxed_bare_face": "each element's outermost atom lies at a depth of 0.0 Å for S and 1.6 Å for Hf", "hse06_gap_eV": 1.94, "r2scan_rvv10_gap_without_spin_orbit_coupling_eV": 1.41, "spin_orbit_coupling_included": true, "bare_ionisation_energy_eV": 6.54, "bare_electron_affinity_eV": 4.6}, "film": {"formula": "Zr3AlN", "space_group": "Cmcm", "lattice_lengths_A": [3.361, 11.527, 8.983], "face": "(021)", "cells_in_the_ending": 1, "outer_planes_before_relaxing": "Zr, Zr₂Al at 0.6 Å, N at 1.6 Å, Zr₂Al at 2.7 Å", "on_the_relaxed_bare_face": "each element's outermost atom lies at a depth of 0.0 Å for Zr, 0.2 Å for Al and 1.5 Å for N", "note": "The lattice lengths are the unstrained crystal's, and the bare levels the strained film's.", "bare_work_function_eV": 4.08}, "fit": "3 cells of Zr₃AlN(021) on 6 of HfS₃(001), with [100] along [100], in 109.8 Å² and 234 atoms; the film is strained by +1.1% and +0.9% in the plane and −0.6% along its normal", "values": {"electron_barrier_eV": 0.01, "hole_barrier_eV": 1.93, "work_of_separation_J_per_m2": 3.31, "shortest_distance_across_A": 2.26, "interface_dipole_eV": -0.53}, "standard_errors": {"electron_barrier_eV": 0.2, "hole_barrier_eV": 0.2, "interface_dipole_eV": 0.2}, "definitions": {"electron_barrier_eV": "The substrate's conduction edge less the Fermi level.", "hole_barrier_eV": "The Fermi level less the substrate's valence edge.", "work_of_separation_J_per_m2": "The energy to part the interface into two relaxed slabs, with the film still strained.", "shortest_distance_across_A": "The shortest distance between an atom of the substrate and one of the film.", "interface_dipole_eV": "How far joining raises the film's levels against the substrate's, from where a common vacuum level puts them.", "standard_errors": "Rough allowances for tied endings, a field in a slab, charge in r²SCAN's bands or a semimetal's gap on the k-mesh. They aren't statistical, and leave out the method's own error."}, "search": ["the learned potential PET-MAD, with D3's dispersion, relaxed 30 placings of 3 pairs of endings, and has a work of separation of 3.57 J/m² for this one", "HfS₃ ends, before relaxing and in one cell of its face, in S₂, Hf at 1.6 Å, S at 2.5 Å", "Zr₃AlN ends, before relaxing and in one cell of its face, in Zr, Zr₂Al at 0.6 Å, N at 1.6 Å, Zr₂Al at 2.7 Å"], "other_endings": ["in the same DFT with Zr₃AlN ending in N, Zr at 0.8 Å, Zr₂Al at 1.3 Å, N at 2.4 Å, which ranks 1.42 J/m² behind: electron barrier −0.05 eV, hole barrier 1.98 eV, dipole −0.13 eV and work of separation 1.89 J/m², with a bare work function of 4.43 eV for Zr₃AlN and Al–S nearest across (its joined cell's furthest atom, of N, moved 1.86 Å; less sure, for charge in r²SCAN's own bands, a negative barrier and a rearranged joined cell)"], "bonding": "shortest distance across 2.26 Å (Al–S, the film's atom first); contacts within 1.17 times their covalent radii and 0.7 Å of both atoms' shortest: Al–S 5.5 per nm² at 2.26–2.49 Å, Zr–S 22.8 per nm² at 2.43–2.95 Å", "structure": {"cell_A": [[0.0, 10.191, 0.0], [-10.773, -5.096, 0.0], [0.0, 0.0, 51.84]], "symbols": "S S Hf S S Hf S S S S Hf S S Hf S S S S Hf S S Hf S S S S Hf S S Hf S S S S Hf S S Hf S S S S Hf S S Hf S S S S Hf S S Hf S S S S Hf S S Hf S S S S Hf S S Hf S S S S Hf S S Hf S S S S Hf S S Hf S S S S Hf S S Hf S S S S Hf S S Hf S S S S Hf S S Hf S S S S Hf S S Hf S S S S Hf S S Hf S S S S Hf S S Hf S S S S Hf S S Hf S S N Zr Al Zr Zr N Zr Zr Al Zr N Zr Al Zr Zr N Zr Zr Al Zr N Zr Al Zr Zr N Zr Zr Al Zr N Zr Al Zr Zr N Zr Zr Al Zr N Zr Al Zr Zr N Zr Zr Al Zr N Zr Al Zr Zr N Zr Zr Al Zr N Zr Al Zr Zr N Zr Zr Al Zr N Zr Al Zr Zr N Zr Zr Al Zr N Zr Al Zr Zr N Zr Zr Al Zr", "substrate_atoms": 144, "positions_from_the_learned_potential_A": [[-6.28, 4.94, 6.54], [-6.29, 1.92, 6.55], [-4.49, 0.88, 8.1], [-4.49, 3.43, 9.0], [-6.29, 0.87, 9.94], [-6.28, 3.42, 10.84], [-4.49, 2.38, 12.39], [-4.49, 4.45, 12.4], [-6.28, 1.02, 15.44], [-6.28, 3.1, 15.46], [-4.49, 2.05, 17.01], [-4.49, 4.6, 17.91], [-6.28, 2.05, 18.86], [-6.28, 4.6, 19.76], [-4.49, 3.56, 21.31], [-4.49, 0.54, 21.32], [-6.28, 2.2, 24.36], [-6.28, 4.28, 24.38], [-4.49, 3.23, 25.92], [-4.58, 0.69, 26.83], [-6.26, 3.18, 27.78], [-6.34, 0.56, 28.71], [-2.27, 4.19, 30.66], [-4.39, 0.99, 30.4], [-6.28, -0.16, 6.54], [-6.29, 7.01, 6.55], [-4.49, 5.97, 8.1], [-4.49, -1.67, 9.0], [-6.29, 5.97, 9.94], [-6.28, -1.67, 10.84], [-4.49, 7.48, 12.39], [-4.49, -0.64, 12.4], [-6.28, 6.12, 15.44], [-6.28, -2.0, 15.46], [-4.49, 7.15, 17.01], [-4.49, -0.49, 17.91], [-6.28, 7.15, 18.86], [-6.28, -0.49, 19.76], [-4.49, -1.54, 21.31], [-4.49, 5.63, 21.32], [-6.28, -2.89, 24.36], [-6.28, -0.82, 24.38], [-4.49, -1.86, 25.92], [-4.41, 5.79, 26.87], [-6.26, -1.92, 27.8], [-6.14, 5.61, 28.67], [-2.41, -1.1, 32.05], [-4.41, 6.98, 30.39], [-2.69, 4.94, 6.54], [-2.7, 1.92, 6.55], [-0.9, 0.88, 8.1], [-0.9, 3.43, 9.0], [-2.69, 0.87, 9.94], [-2.69, 3.42, 10.84], [-0.9, 2.38, 12.39], [-0.9, 4.45, 12.4], [-2.69, 1.02, 15.44], [-2.69, 3.1, 15.46], [-0.9, 2.05, 17.01], [-0.9, 4.6, 17.91], [-2.69, 2.05, 18.86], [-2.69, 4.6, 19.76], [-0.9, 3.56, 21.31], [-0.9, 0.54, 21.32], [-2.69, 2.2, 24.36], [-2.69, 4.28, 24.38], [-0.9, 3.23, 25.92], [-0.87, 0.68, 26.76], [-2.72, 3.22, 27.78], [-2.69, 0.73, 28.49], [-9.75, -0.96, 30.69], [-1.03, 1.48, 30.14], [-2.69, -0.16, 6.54], [-2.7, 7.01, 6.55], [-0.9, 5.97, 8.1], [-0.9, 8.52, 9.0], [-2.69, 5.97, 9.94], [-2.69, 8.52, 10.84], [-0.9, 7.48, 12.39], [-0.9, 9.55, 12.4], [-2.69, 6.12, 15.44], [-2.69, 8.19, 15.46], [-0.9, 7.15, 17.01], [-0.9, 9.7, 17.91], [-2.69, 7.15, 18.86], [-2.69, -0.49, 19.76], [-0.9, 8.65, 21.31], [-0.9, 5.63, 21.32], [-2.69, 7.3, 24.36], [-2.69, -0.82, 24.38], [-0.9, 8.33, 25.92], [-0.89, 5.76, 26.87], [-2.69, 8.4, 27.86], [-2.62, 5.76, 28.71], [-10.25, 4.18, 30.85], [-0.87, 6.86, 30.1], [-9.87, -0.16, 6.54], [-9.88, -3.18, 6.55], [-8.08, 5.97, 8.1], [-8.08, -1.67, 9.0], [-9.88, -4.22, 9.94], [-9.87, -1.67, 10.84], [-8.08, -2.72, 12.39], [-8.08, -0.64, 12.4], [-9.87, -4.07, 15.44], [-9.87, -2.0, 15.46], [-8.08, -3.04, 17.01], [-8.08, -0.49, 17.91], [-9.87, -3.04, 18.86], [-9.87, -0.49, 19.76], [-8.08, -1.54, 21.31], [-8.08, 5.63, 21.32], [-9.87, -2.89, 24.36], [-9.87, -0.82, 24.38], [-8.08, -1.86, 25.92], [-8.05, 5.73, 26.9], [-9.88, -1.92, 27.79], [-9.98, -4.6, 28.68], [-6.8, -0.99, 30.69], [-8.03, 6.26, 30.09], [-9.87, 4.94, 6.54], [-9.88, 1.92, 6.55], [-8.08, 0.88, 8.1], [-8.08, 3.43, 9.0], [-9.88, 0.87, 9.94], [-9.87, 3.42, 10.84], [-8.08, 2.38, 12.39], [-8.08, 4.45, 12.4], [-9.87, 1.02, 15.44], [-9.87, 3.1, 15.46], [-8.08, 2.05, 17.01], [-8.08, 4.6, 17.91], [-9.87, 2.05, 18.86], [-9.87, 4.6, 19.76], [-8.08, 3.56, 21.31], [-8.08, 0.54, 21.32], [-9.87, 2.2, 24.36], [-9.87, 4.28, 24.38], [-8.08, 3.23, 25.92], [-8.08, 0.65, 26.86], [-9.89, 3.2, 27.77], [-9.86, 0.61, 28.69], [-5.64, 4.11, 30.7], [-8.05, 1.96, 30.0], [-9.44, -2.66, 45.3], [-0.66, 2.43, 44.9], [-5.65, 2.44, 44.5], [-3.3, 0.74, 44.17], [-8.72, 5.83, 44.41], [-2.18, 2.44, 43.2], [-6.44, 0.74, 42.27], [-1.02, 0.74, 42.24], [-9.44, -2.66, 42.03], [-3.78, 2.43, 41.57], [-5.98, 2.43, 40.84], [-8.16, 5.84, 40.07], [-2.5, 0.73, 39.66], [-0.13, 2.44, 39.44], [-5.5, 0.73, 39.41], [-9.79, -4.36, 38.43], [-3.31, 2.43, 37.44], [-8.67, -2.66, 37.41], [-6.3, 2.44, 37.19], [-0.61, 0.74, 36.76], [-2.82, 0.71, 36.06], [-5.01, 0.75, 35.26], [-10.09, -2.61, 34.68], [-7.77, 5.81, 34.61], [-2.28, 2.43, 34.69], [-6.62, 4.13, 33.65], [-0.27, 0.71, 32.59], [-5.58, 2.34, 32.55], [-3.06, 1.17, 32.43], [-8.27, -2.55, 32.13], [-9.44, 4.13, 45.3], [-0.66, 9.23, 44.9], [-5.65, -0.96, 44.5], [-3.3, 7.53, 44.17], [-8.72, 2.43, 44.41], [-2.18, -0.96, 43.2], [-6.44, -2.66, 42.27], [-1.02, 7.53, 42.24], [-9.44, 4.14, 42.03], [-3.78, -0.96, 41.57], [-5.98, -0.96, 40.84], [-8.16, 2.44, 40.07], [-2.5, 7.52, 39.66], [-0.13, 9.23, 39.44], [-5.5, 7.53, 39.41], [-9.79, 2.44, 38.43], [-3.31, -0.96, 37.44], [-8.67, 4.14, 37.41], [-6.3, -0.96, 37.19], [-0.63, 7.52, 36.74], [-2.84, 7.54, 36.01], [-5.04, 7.53, 35.32], [-10.15, 4.13, 34.79], [-7.78, 2.45, 34.61], [-2.42, -0.94, 34.58], [-6.56, 0.65, 33.59], [-0.25, 7.6, 32.59], [-5.19, -1.01, 32.56], [-2.63, 6.29, 31.77], [-7.99, 4.14, 31.79], [-9.44, 0.73, 45.3], [-0.66, 5.83, 44.9], [-5.65, 5.83, 44.5], [-3.3, 4.13, 44.17], [-8.72, -0.96, 44.41], [-2.18, 5.83, 43.2], [-6.44, 4.14, 42.27], [-1.02, 4.13, 42.24], [-9.44, 0.74, 42.03], [-3.78, 5.83, 41.57], [-5.98, 5.83, 40.84], [-8.16, -0.96, 40.07], [-2.5, 4.13, 39.66], [-0.13, 5.83, 39.44], [-5.5, 4.13, 39.41], [-9.79, -0.96, 38.43], [-3.31, 5.83, 37.44], [-8.67, 0.74, 37.41], [-6.3, 5.84, 37.19], [-0.62, 4.15, 36.75], [-2.84, 4.15, 36.05], [-5.04, 4.1, 35.28], [-10.12, 0.72, 34.7], [-7.66, -0.96, 34.66], [-2.45, 5.83, 34.56], [-6.53, -2.63, 33.59], [-0.47, 4.18, 32.6], [-5.45, 5.83, 32.64], [-3.33, 3.91, 32.66], [-8.27, 0.64, 32.11]], "relaxed_positions_A": [[-6.28, 4.94, 6.54], [-6.29, 1.92, 6.55], [-4.49, 0.88, 8.1], [-4.49, 3.43, 9.0], [-6.29, 0.87, 9.94], [-6.28, 3.42, 10.84], [-4.49, 2.38, 12.39], [-4.49, 4.45, 12.4], [-6.28, 1.02, 15.44], [-6.28, 3.1, 15.46], [-4.49, 2.05, 17.01], [-4.49, 4.6, 17.91], [-6.28, 2.05, 18.86], [-6.28, 4.6, 19.76], [-4.49, 3.56, 21.31], [-4.49, 0.54, 21.32], [-6.28, 2.2, 24.36], [-6.28, 4.28, 24.38], [-4.49, 3.23, 25.92], [-4.59, 0.68, 26.81], [-6.25, 3.19, 27.78], [-6.33, 0.58, 28.74], [-2.27, 4.23, 30.65], [-4.39, 1.08, 30.39], [-6.28, -0.16, 6.54], [-6.29, 7.01, 6.55], [-4.49, 5.97, 8.1], [-4.49, -1.67, 9.0], [-6.29, 5.97, 9.94], [-6.28, -1.67, 10.84], [-4.49, 7.48, 12.39], [-4.49, -0.64, 12.4], [-6.28, 6.12, 15.44], [-6.28, -2.0, 15.46], [-4.49, 7.15, 17.01], [-4.49, -0.49, 17.91], [-6.28, 7.15, 18.86], [-6.28, -0.49, 19.76], [-4.49, -1.54, 21.31], [-4.49, 5.63, 21.32], [-6.28, -2.89, 24.36], [-6.28, -0.82, 24.38], [-4.49, -1.86, 25.92], [-4.43, 5.79, 26.86], [-6.26, -1.92, 27.8], [-6.13, 5.63, 28.72], [-2.4, -1.09, 32.05], [-4.42, 6.98, 30.37], [-2.69, 4.94, 6.54], [-2.7, 1.92, 6.55], [-0.9, 0.88, 8.1], [-0.9, 3.43, 9.0], [-2.69, 0.87, 9.94], [-2.69, 3.42, 10.84], [-0.9, 2.38, 12.39], [-0.9, 4.45, 12.4], [-2.69, 1.02, 15.44], [-2.69, 3.1, 15.46], [-0.9, 2.05, 17.01], [-0.9, 4.6, 17.91], [-2.69, 2.05, 18.86], [-2.69, 4.6, 19.76], [-0.9, 3.56, 21.31], [-0.9, 0.54, 21.32], [-2.69, 2.2, 24.36], [-2.69, 4.28, 24.38], [-0.9, 3.23, 25.92], [-0.88, 0.68, 26.76], [-2.72, 3.24, 27.77], [-2.72, 0.78, 28.51], [-9.76, -0.95, 30.66], [-1.03, 1.48, 30.13], [-2.69, -0.16, 6.54], [-2.7, 7.01, 6.55], [-0.9, 5.97, 8.1], [-0.9, 8.52, 9.0], [-2.69, 5.97, 9.94], [-2.69, 8.52, 10.84], [-0.9, 7.48, 12.39], [-0.9, 9.55, 12.4], [-2.69, 6.12, 15.44], [-2.69, 8.19, 15.46], [-0.9, 7.15, 17.01], [-0.9, 9.7, 17.91], [-2.69, 7.15, 18.86], [-2.69, -0.49, 19.76], [-0.9, 8.65, 21.31], [-0.9, 5.63, 21.32], [-2.69, 7.3, 24.36], [-2.69, -0.82, 24.38], [-0.9, 8.33, 25.92], [-0.89, 5.77, 26.86], [-2.7, 8.4, 27.84], [-2.63, 5.8, 28.72], [-10.24, 4.21, 30.86], [-0.86, 6.89, 30.11], [-9.87, -0.16, 6.54], [-9.88, -3.18, 6.55], [-8.08, 5.97, 8.1], [-8.08, -1.67, 9.0], [-9.88, -4.22, 9.94], [-9.87, -1.67, 10.84], [-8.08, -2.72, 12.39], [-8.08, -0.64, 12.4], [-9.87, -4.07, 15.44], [-9.87, -2.0, 15.46], [-8.08, -3.04, 17.01], [-8.08, -0.49, 17.91], [-9.87, -3.04, 18.86], [-9.87, -0.49, 19.76], [-8.08, -1.54, 21.31], [-8.08, 5.63, 21.32], [-9.87, -2.89, 24.36], [-9.87, -0.82, 24.38], [-8.08, -1.86, 25.92], [-8.04, 5.73, 26.89], [-9.88, -1.92, 27.77], [-9.96, -4.59, 28.67], [-6.79, -0.96, 30.72], [-8.05, 6.3, 30.1], [-9.87, 4.94, 6.54], [-9.88, 1.92, 6.55], [-8.08, 0.88, 8.1], [-8.08, 3.43, 9.0], [-9.88, 0.87, 9.94], [-9.87, 3.42, 10.84], [-8.08, 2.38, 12.39], [-8.08, 4.45, 12.4], [-9.87, 1.02, 15.44], [-9.87, 3.1, 15.46], [-8.08, 2.05, 17.01], [-8.08, 4.6, 17.91], [-9.87, 2.05, 18.86], [-9.87, 4.6, 19.76], [-8.08, 3.56, 21.31], [-8.08, 0.54, 21.32], [-9.87, 2.2, 24.36], [-9.87, 4.28, 24.38], [-8.08, 3.23, 25.92], [-8.08, 0.64, 26.86], [-9.89, 3.2, 27.76], [-9.87, 0.63, 28.72], [-5.67, 4.11, 30.76], [-8.07, 1.98, 29.99], [-9.43, -2.66, 45.34], [-0.65, 2.44, 44.94], [-5.64, 2.44, 44.54], [-3.3, 0.74, 44.22], [-8.72, 5.83, 44.45], [-2.18, 2.44, 43.24], [-6.43, 0.74, 42.31], [-1.01, 0.74, 42.28], [-9.43, -2.66, 42.07], [-3.78, 2.44, 41.61], [-5.98, 2.44, 40.88], [-8.15, 5.84, 40.11], [-2.49, 0.73, 39.7], [-0.13, 2.44, 39.48], [-5.49, 0.74, 39.45], [-9.78, -4.35, 38.47], [-3.3, 2.44, 37.48], [-8.66, -2.65, 37.46], [-6.3, 2.44, 37.24], [-0.62, 0.75, 36.81], [-2.82, 0.71, 36.09], [-5.0, 0.73, 35.3], [-10.11, -2.62, 34.77], [-7.76, 5.83, 34.64], [-2.31, 2.42, 34.69], [-6.67, 4.14, 33.67], [-0.24, 0.77, 32.62], [-5.55, 2.38, 32.65], [-3.03, 1.14, 32.41], [-8.29, -2.52, 32.15], [-9.43, 4.13, 45.34], [-0.65, 9.23, 44.94], [-5.64, -0.96, 44.54], [-3.3, 7.54, 44.22], [-8.72, 2.44, 44.45], [-2.18, -0.96, 43.24], [-6.43, -2.66, 42.31], [-1.01, 7.53, 42.28], [-9.43, 4.14, 42.07], [-3.78, -0.96, 41.61], [-5.98, -0.96, 40.88], [-8.15, 2.44, 40.11], [-2.49, 7.53, 39.7], [-0.13, 9.23, 39.48], [-5.49, 7.53, 39.45], [-9.78, 2.44, 38.47], [-3.3, -0.96, 37.48], [-8.66, 4.14, 37.46], [-6.3, -0.95, 37.24], [-0.63, 7.52, 36.78], [-2.84, 7.55, 36.06], [-5.03, 7.54, 35.35], [-10.18, 4.16, 34.83], [-7.78, 2.46, 34.65], [-2.43, -0.96, 34.6], [-6.61, 0.68, 33.64], [-0.2, 7.6, 32.6], [-5.28, -1.01, 32.68], [-2.63, 6.32, 31.76], [-7.99, 4.16, 31.8], [-9.43, 0.74, 45.34], [-0.65, 5.83, 44.94], [-5.64, 5.84, 44.54], [-3.3, 4.14, 44.22], [-8.72, -0.96, 44.45], [-2.18, 5.84, 43.24], [-6.43, 4.14, 42.31], [-1.01, 4.14, 42.28], [-9.43, 0.74, 42.07], [-3.78, 5.83, 41.61], [-5.98, 5.83, 40.88], [-8.15, -0.95, 40.11], [-2.49, 4.13, 39.7], [-0.13, 5.84, 39.48], [-5.49, 4.13, 39.45], [-9.78, -0.96, 38.47], [-3.3, 5.83, 37.48], [-8.66, 0.74, 37.46], [-6.3, 5.84, 37.24], [-0.62, 4.15, 36.79], [-2.84, 4.16, 36.07], [-5.03, 4.12, 35.3], [-10.13, 0.73, 34.75], [-7.69, -0.96, 34.72], [-2.45, 5.85, 34.57], [-6.56, -2.63, 33.63], [-0.4, 4.16, 32.63], [-5.42, 5.85, 32.71], [-3.29, 3.93, 32.65], [-8.3, 0.67, 32.13]], "largest_force_eV_per_A": 0.042}, "notes_on_the_results": {"warnings": ["The Fermi level has reached r²SCAN's own conduction band, whose carriers hold it back, so the barriers are less sure. The edges are read just behind the relaxed atoms.", "The joined cell has rearranged, moving an atom of S in HfS₃ by 2.9 Å and an atom of Al in Zr₃AlN by 1.5 Å, and another search could end elsewhere.", "The crystals have begun to react or mix, and the values include that. These atoms have lost at least half of their shortest bonds to their own crystal, and are bonded to the other: 5 S of HfS₃ (from S to Al) and 7 S of HfS₃ (from S to Zr)."]}, "run_times": ["structure search with the learned potential PET-MAD and D3 (234 atoms): 356 s on 16 vCPUs (AMD EPYC).", "r²SCAN+rVV10 potentials and edges of a bulk crystal in our DFT code (8 atoms): 7 s on 16 vCPUs (Intel Xeon).", "HSE06 band edges of a bulk crystal in our DFT code (8 atoms): 13 s on 16 vCPUs (Intel Xeon).", "r²SCAN+rVV10 relaxation of a slab in our DFT code, 6 runs (90 to 234 atoms): 96 to 4,712 s each on 16 vCPUs (AMD EPYC, Intel Xeon).", "r²SCAN+rVV10 single point of a slab in our DFT code, 2 runs (234 atoms): 872 to 961 s each on 60 vCPUs (AMD EPYC, Intel Xeon).", "r²SCAN+rVV10 single point of a slab in our DFT code, 3 runs (90 to 144 atoms): 168 to 640 s each on 16 vCPUs (Intel Xeon)."]}